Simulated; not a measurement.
{"formula": "Ca3Ga4Ge6", "space_group": "C2/m", "property": "Bader charges", "method": {"name": "r²SCAN, with Bader's analysis of the density", "program": "our DFT code", "known_error": "In our tests on over 100 crystals, our DFT code's and VASP's mean charges of an element differed by 0.01 e in the median, and by about 0.3 e at most, in perchlorates, where our DFT code's match a calculation with all the electrons."}, "notes": ["Sites are numbered by element in the order of the structure's list, and are given only where an element's atoms differ by 0.05 e or more.", "A Bader charge is not an oxidation state: in a salt it's usually smaller, and in an alloy it also counts how the atoms share the space.", "Our own script averages the atoms' charges, and gives any maximum of the density on a bond between two like atoms of a non-metal or metalloid to those atoms.", "Electrons between the atoms, as in an electride, count as an atom's unless the density has a maximum there."], "structure": {"cell": {"a": 23.963, "b": 4.246, "c": 10.88, "beta": 91.22}, "sites": [["Ca", "4i", 0.0238, 0, 0.3365], ["Ca", "4i", 0.1431, 0, 0.6051], ["Ca", "4i", 0.3223, 0, 0.9585], ["Ga", "4i", 0.078, 0, 0.0857], ["Ga", "4i", 0.2582, 0, 0.2442], ["Ga", "4i", 0.3615, 0, 0.6182], ["Ga", "4i", 0.4352, 0, 0.2258], ["Ge", "4i", 0.1061, 0, 0.8651], ["Ge", "4i", 0.1517, 0, 0.2605], ["Ge", "4i", 0.2094, 0, 0.8543], ["Ge", "4i", 0.2745, 0, 0.4724], ["Ge", "4i", 0.4479, 0, 0.4638], ["Ge", "4i", 0.4761, 0, 0.8975]], "relaxed_in": "r²SCAN", "starting_structure": "a guess, made by putting other elements into another crystal's structure, and relaxing or resizing it with learned potentials"}, "values": {"mean_charges_e": {"Ca": 1.4, "Ga": 0.09, "Ge": -0.76}, "charges_of_unlike_sites_e": {"Ga1": 0.03, "Ga2": 0.23, "Ga3": 0.07, "Ga4": 0.03, "Ge1": -0.58, "Ge2": -0.77, "Ge3": -1.01, "Ge4": -0.52, "Ge5": -1.18, "Ge6": -0.48}, "mean_basin_volumes_Å3": {"Ca": 14.3, "Ga": 19.7, "Ge": 25.8}}, "ground_state": {"method": "r²SCAN", "program": "our DFT code", "energy_above_hull_meV_per_atom": 1, "magnetic_order": "none"}, "run_times": {"this_property": ["Our DFT code, r²SCAN single point with Bader charges (26 atoms, 192 k-points): 50 s on 16 vCPUs (AMD EPYC)."]}}